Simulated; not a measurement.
{"series": "Adsorption of MgCp2 on bare oxides", "what_changes": "the oxide", "about": "These values are gathered from the members' own records, and the series may have further members that aren't given here. A pair of members is compared in the methods that have both. The methods disagree on it if two put it in opposite orders, each by more than any stated margin, and it's otherwise too close to tell if one is within that margin. Signs are counted likewise. A percentage is null where the mean size is within the margin. Agreement between methods doesn't show that they're right.", "quantities": [{"quantity": "adsorption energy, in eV", "methods_and_checks": ["Plane-wave PAW DFT, with one adsorbate in a periodic slab's cell. A learned potential proposed the poses, r²SCAN+rVV10 relaxed the best, and the other functionals took its lowest structure, which they relaxed again on metals and left as it was elsewhere, so another form may be lower in them. Each value is for the lowest structure found in which the adsorbate stays whole, counted from the clean slab and the free adsorbate, and is negative for binding. A member that reacted in every start, or in effect in its lowest structure, is missing. Reactions weren't searched for and no barrier was calculated, so a member with no remark on a lower product may be only metastable too. Members can also differ in their cell, as each one's coverage shows, and unlike surfaces in their slab's thickness and in how fully they're ended."], "members": [{"member": "bare MgO(100)", "note": "0.7 per nm²; no bond to the surface; its class is unchecked against measurements", "r²SCAN+rVV10": -0.58, "rev-vdW-DF2": -0.46, "RPBE-D3": -0.64, "HSE06-D3": -0.75, "ωB97M-V": -0.63}, {"member": "bare α-Al₂O₃(0001)", "note": "0.7 per nm²; Mg bonded to the surface's O at 1.97 Å, with 7 Mg–C bonds much stretched; its class is unchecked against measurements; its own record has a doubt", "r²SCAN+rVV10": -3.57, "rev-vdW-DF2": -3.32, "RPBE-D3": -3.58, "HSE06-D3": -3.95, "ωB97M-V": -3.56}, {"member": "bare α-quartz SiO₂(0001), closed by siloxane bridges", "note": "0.7 per nm²; no bond to the surface; its class is unchecked against measurements", "r²SCAN+rVV10": -0.44, "rev-vdW-DF2": -0.4, "RPBE-D3": -0.48, "HSE06-D3": -0.56, "ωB97M-V": -0.51}, {"member": "bare anatase TiO₂(101)", "note": "0.9 per nm²; Mg bonded to the surface's O at 1.98 Å, with 6 Mg–C bonds much stretched; its class is unchecked against measurements; its own record has a doubt", "r²SCAN+rVV10": -1.45, "rev-vdW-DF2": -1.18, "RPBE-D3": -1.25, "HSE06-D3": -1.71, "ωB97M-V": -1.37}, {"member": "bare Cu₂O(111)", "note": "0.8 per nm²; Mg bonded to the surface's O at 1.95 Å, with 7 Mg–C bonds much stretched, with 1 Cu–O bond of the slab opened; counted from another form of the clean slab, 0.12 eV below its first in r²SCAN+rVV10; its class is unchecked against measurements; its own record has a doubt", "r²SCAN+rVV10": -2.67, "rev-vdW-DF2": -2.38, "RPBE-D3": -3.12, "HSE06-D3": -2.69, "ωB97M-V": -2.25}, {"member": "bare wurtzite ZnO(10-10)", "note": "0.7 per nm²; Mg bonded to the surface's O at 1.99 Å, with 5 Mg–C bonds much stretched; its class is unchecked against measurements; its own record has a doubt", "r²SCAN+rVV10": -3.25, "rev-vdW-DF2": -2.87, "RPBE-D3": -3.17, "HSE06-D3": -3.28, "ωB97M-V": -3.26}, {"member": "bare β-Ga₂O₃(010)", "note": "0.7 per nm²; Mg bonded to the surface's O at 1.96 Å, with 6 Mg–C bonds much stretched, with 3 Ga–O bonds of the slab opened; counted from a metastable form of the clean slab; its class is unchecked against measurements; its own record has a doubt", "r²SCAN+rVV10": -4.17, "rev-vdW-DF2": -3.95, "RPBE-D3": -4.06, "HSE06-D3": -4.39, "ωB97M-V": -4.23}, {"member": "bare bixbyite Y₂O₃(111)", "note": "0.5 per nm²; Mg bonded to the surface's O at 1.91 Å, with 3 Mg–C bonds much stretched; its class is unchecked against measurements; its own record has a doubt", "r²SCAN+rVV10": -2.27, "rev-vdW-DF2": -1.99, "RPBE-D3": -2.03, "HSE06-D3": -2.5, "ωB97M-V": -2.4}, {"member": "bare monoclinic ZrO₂(-111)", "note": "0.8 per nm²; Mg bonded to the surface's O at 1.92 Å, with 7 Mg–C bonds much stretched; its class is unchecked against measurements; its own record has a doubt", "r²SCAN+rVV10": -2.5, "rev-vdW-DF2": -2.13, "RPBE-D3": -2.02, "HSE06-D3": -2.79, "ωB97M-V": -2.62}, {"member": "bare bixbyite In₂O₃(111)", "note": "0.6 per nm²; Mg bonded to the surface's O at 1.93 Å, with 3 Mg–C bonds much stretched; its class is unchecked against measurements; its own record has a doubt", "r²SCAN+rVV10": -1.98, "rev-vdW-DF2": -1.69, "RPBE-D3": -1.74, "HSE06-D3": -2.08, "ωB97M-V": -2.0}, {"member": "bare rutile SnO₂(110)", "note": "0.8 per nm²; Mg bonded to the surface's O at 1.93 Å, with 7 Mg–C bonds much stretched; its class is unchecked against measurements; its own record has a doubt", "r²SCAN+rVV10": -3.4, "rev-vdW-DF2": -2.96, "RPBE-D3": -2.75, "HSE06-D3": -3.49, "ωB97M-V": -3.44}, {"member": "bare monoclinic HfO₂(-111)", "note": "0.8 per nm²; Mg bonded to the surface's O at 1.92 Å, with 7 Mg–C bonds much stretched; its class is unchecked against measurements; its own record has a doubt", "r²SCAN+rVV10": -2.56, "rev-vdW-DF2": -2.11, "RPBE-D3": -1.97, "HSE06-D3": -2.77, "ωB97M-V": -2.67}], "agreement": {"margin": 0.05, "all methods": {"on_each_member's_sign": {"agree": 12, "disagree": 0}, "on_each_pair's_order": {"agree": 57, "disagree": 6, "too_close_to_tell": 3}}, "rev-vdW-DF2 against r²SCAN+rVV10": {"on_each_member's_sign": {"agree": 12, "disagree": 0}, "on_each_pair's_order": {"agree": 65, "disagree": 0, "too_close_to_tell": 1}, "mean_difference": 0.283, "mean_absolute_difference_as_percent_of_the_mean_size": 11.8, "mean_absolute_difference_in_changes_between_members_as_percent_of_their_mean_size": 10.3}, "RPBE-D3 against r²SCAN+rVV10": {"on_each_member's_sign": {"agree": 12, "disagree": 0}, "on_each_pair's_order": {"agree": 60, "disagree": 3, "too_close_to_tell": 3}, "mean_difference": 0.169, "mean_absolute_difference_as_percent_of_the_mean_size": 10.9, "mean_absolute_difference_in_changes_between_members_as_percent_of_their_mean_size": 26.2}, "HSE06-D3 against r²SCAN+rVV10": {"on_each_member's_sign": {"agree": 12, "disagree": 0}, "on_each_pair's_order": {"agree": 63, "disagree": 2, "too_close_to_tell": 1}, "mean_difference": -0.177, "mean_absolute_difference_as_percent_of_the_mean_size": 7.4, "mean_absolute_difference_in_changes_between_members_as_percent_of_their_mean_size": 9.5}, "ωB97M-V against r²SCAN+rVV10": {"on_each_member's_sign": {"agree": 12, "disagree": 0}, "on_each_pair's_order": {"agree": 62, "disagree": 3, "too_close_to_tell": 1}, "mean_difference": -0.00833, "mean_absolute_difference_as_percent_of_the_mean_size": 3.9, "mean_absolute_difference_in_changes_between_members_as_percent_of_their_mean_size": 10.2}}}]}